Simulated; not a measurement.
{"subject": "Diffusion of B in place of Si, with one Si vacancy, along the (103)[010] symmetric tilt boundary of WSi2 (C11b)", "series": ["Vacancies, alone or with a guest, diffusing along the (103)[010] symmetric tilt boundary of WSi2 (C11b), in which the moving element changes", "Diffusion of B in place of Si, with one Si vacancy, along grain boundaries of WSi2 (C11b), in which the boundary changes"], "method": "Plane-wave PAW r²SCAN, at a cutoff of 330 eV, with no spin–orbit coupling, zero-point energy, tunnelling or entropy. The periodic cell has 210 sites and one defect, 10.1 Å from its images. Its size is fixed, as are the atoms at its second boundary, 14.2 Å away. The perfect crystal's cell has 81 sites, and meshes that are about as dense. The perfect crystal's lowest form was also relaxed in r²SCAN in a cell of 432 sites. That changes its lowest energy by -0.61 eV in r²SCAN, -0.53 eV in PBEsol and -0.51 eV in RPBE, and the segregation energies count from there. The perfect crystal's barriers are still the smaller cell's. A learned potential proposed the defect's forms and the hops between them, some of several atoms at once, within about 4.5 Å of the boundary. An optimiser of ours then relaxed on r²SCAN's forces the forms that might be lowest, and the forms and saddles of the lowest routes, aiming at 0.03 eV/Å, on 4 k-points and with a Gaussian smearing of 0.25 eV. Those runs had no spin. It passed by those of the host's hops that the potential, corrected by the case's DFT results, put about 0.3 eV or more under their route's top. Hops in which atoms pass from site to site in a ring round the cell, or that take an antisite about half its width from the rest of the defect, were left out. Each relaxed hop was traced from end to end, in steps that move no atom by more than about 1 Å, so a short one may have no points but its ends and its top. No frequencies were calculated. Each energy is a single point on 19 k-points, with a search for lower electronic states, extrapolated from a smearing of 0.15 eV. There the program solves a few k-points and interpolates to the rest, and the search's trials take a coarser mesh. The other methods are such single points on r²SCAN's deciding structures, on 19 k-points, scaled to their own volume of WSi2: PBEsol (330 eV, lengths × 0.9988) and RPBE (330 eV, lengths × 1.011). Lengths, charges and moments are r²SCAN's. A route is a chain of hops that carries B on without end, at least partly along the named direction, and its migration barrier is its highest point over that defect's lowest form. A guest and its vacancy or extra atom travel together, within about half the cell's width, so routes on which they part are left out. Of the host's atoms only Si was sent from site to site, so forms and routes with antisites weren't sought, though any that turned up count. They could raise or lower the barrier. Each migration barrier counts from the lowest state in its own cell, so where the boundary binds the mover it can have a higher one than the crystal and still carry more.", "known_errors": "In random cases without a gap, a second search, twice as hard and on another potential, changed the easiest direction's value by 0.03 eV on average (2% of the mean value), and by over 0.1 eV in 4 of 32, and the other direction's by 0.02 eV on average (1% of the mean value), and by over 0.1 eV in 3 of 32. In tests, mostly of metals' grain boundaries, a new search in a cell of about twice the area changed the easiest direction's value by 0.15 eV on average (8% of the mean value), and by over 0.1 eV in 7 of 12, and the other direction's by 0.13 eV on average (6% of the mean value), and by over 0.1 eV in 3 of 11. One ordered boundary or interface at 0 K isn't a real one, which is more disordered and has many routes. In MoSi2 and WSi2 a defect's energy can converge slowly with the cell's size. So a weak binding's sign may differ at a lower coverage. ", "lab_check": "Too few measurements could be compared to pass or fail our migration barriers in conducting compounds. The mean error of r²SCAN was 1.56 eV for 3 loosely measured activation energies of guests in films of TiN (205% of their size, with all of ours too high). Such measurements disagree widely, and a film may have open gaps between its grains.", "clean_boundary": {"method": "r²SCAN", "crystal": "C11b", "disorientation_deg": 78.16, "energy_J_m2": 0.89, "excess_volume_A": 0.03, "work_of_separation_J_m2": 4.23, "roomiest_hole_radius_A": 1.75, "roomiest_hole_radius_in_the_bulk_A": 1.74, "repeat_in_coincidence_cells": 1, "found_by": "A search of 1,704 trials on interatomic potentials, ranked by the learned PET-MAD, varied the grains' slide, the boundary's number of atoms and its repeat, at the crystal's composition. r²SCAN relaxed the lowest candidates, and this is the lowest of those that ended soundly, or the simplest that ties with it."}, "in_the_perfect_crystal": [{"defect": "B in place of Si, with one Si vacancy", "searched": {"PET-MAD": {"starts": 42, "forms": 13, "paths": 46}, "r²SCAN": {"forms": 11, "paths": 2, "further_tops_looked_at": 6}}, "forms": [{"form": "A", "B": {"neighbours_A": {"W": [2.38, 2.51, 2.51, 2.57, 2.77], "Si": [2.41, 2.59, 2.62, 2.62, 2.67]}, "next_atom_beyond_those_A": 3.17, "Voronoi_volume_A3": 12.7, "from_the_nearest_Si_site_A": 0.16, "Bader_charge_e": -0.57}, "emptiest_Si_site_before_it_was_emptied": {"neighbours_A": {"Si": [2.58, 2.63, 2.63, 2.63, 2.63, 3.21, 3.21, 3.21, 3.21], "W": [2.61, 2.61, 2.61, 2.61, 2.61]}, "next_atom_beyond_those_A": 4.12, "Voronoi_volume_A3": 13.4}, "nearest_atom_to_that_site_now_A": 2.45, "B_to_that_A": 5.1, "over_the_lowest_form_eV": {"r²SCAN": 0.0}}, {"form": "B", "B": {"neighbours_A": {"W": [2.27, 2.27, 2.28, 2.28]}, "next_atom_beyond_those_A": 3.34, "Voronoi_volume_A3": 15.8, "from_the_nearest_Si_site_A": 1.29, "Bader_charge_e": -0.66}, "emptiest_Si_site_before_it_was_emptied": {"neighbours_A": {"Si": [2.58, 2.63, 2.63, 2.63, 2.63, 3.21, 3.21, 3.21, 3.21], "W": [2.61, 2.61, 2.61, 2.61, 2.61]}, "next_atom_beyond_those_A": 4.12, "Voronoi_volume_A3": 13.4}, "nearest_atom_to_that_site_now_A": 1.29, "B_to_that_A": 1.29, "over_the_lowest_form_eV": {"r²SCAN": 0.0}}, {"form": "C", "B": {"neighbours_A": {"Si": [2.4, 2.62, 2.63, 2.63, 2.63], "W": [2.5, 2.5, 2.51, 2.51, 2.76]}, "next_atom_beyond_those_A": 3.2, "Voronoi_volume_A3": 12.7, "from_the_nearest_Si_site_A": 0.15, "Bader_charge_e": -0.56}, "emptiest_Si_site_before_it_was_emptied": {"neighbours_A": {"Si": [2.58, 2.63, 2.63, 2.63, 2.63, 3.21, 3.21, 3.21, 3.21], "W": [2.61, 2.61, 2.61, 2.61, 2.61]}, "next_atom_beyond_those_A": 4.12, "Voronoi_volume_A3": 13.4}, "nearest_atom_to_that_site_now_A": 2.44, "B_to_that_A": 6.31, "over_the_lowest_form_eV": {"r²SCAN": 0.04}}, {"form": "D", "B": {"neighbours_A": {"Si": [2.41, 2.47, 2.47, 2.71, 2.71], "W": [2.44, 2.44, 2.63, 2.63, 2.75]}, "next_atom_beyond_those_A": 3.2, "Voronoi_volume_A3": 12.8, "from_the_nearest_Si_site_A": 0.2, "Bader_charge_e": -0.6}, "emptiest_Si_site_before_it_was_emptied": {"neighbours_A": {"Si": [2.58, 2.63, 2.63, 2.63, 2.63, 3.21, 3.21, 3.21, 3.21], "W": [2.61, 2.61, 2.61, 2.61, 2.61]}, "next_atom_beyond_those_A": 4.12, "Voronoi_volume_A3": 13.4}, "nearest_atom_to_that_site_now_A": 2.44, "B_to_that_A": 3.06, "over_the_lowest_form_eV": {"r²SCAN": 0.13}}, {"form": "E", "B": {"neighbours_A": {"Si": [2.09, 2.09], "W": [2.36, 2.36]}, "next_atom_beyond_those_A": 2.76, "Voronoi_volume_A3": 15.1, "from_the_nearest_Si_site_A": 1.49, "Bader_charge_e": -0.95}, "emptiest_Si_site_before_it_was_emptied": {"neighbours_A": {"Si": [2.58, 2.63, 2.63, 2.63, 2.63, 3.21, 3.21, 3.21, 3.21], "W": [2.61, 2.61, 2.61, 2.61, 2.61]}, "next_atom_beyond_those_A": 4.12, "Voronoi_volume_A3": 13.4}, "nearest_atom_to_that_site_now_A": 1.49, "B_to_that_A": 1.49, "over_the_lowest_form_eV": {"r²SCAN": 0.16}}, {"form": "F", "B": {"neighbours_A": {"Si": [2.43, 2.54, 2.54, 2.55], "W": [2.46, 2.52, 2.52, 2.62, 2.75]}, "next_atom_beyond_those_A": 3.16, "Voronoi_volume_A3": 13.7, "from_the_nearest_Si_site_A": 0.14, "Bader_charge_e": -0.57}, "emptiest_Si_site_before_it_was_emptied": {"neighbours_A": {"Si": [2.58, 2.63, 2.63, 2.63, 2.63, 3.21, 3.21, 3.21, 3.21], "W": [2.61, 2.61, 2.61, 2.61, 2.61]}, "next_atom_beyond_those_A": 4.12, "Voronoi_volume_A3": 13.4}, "nearest_atom_to_that_site_now_A": 2.44, "B_to_that_A": 2.76, "over_the_lowest_form_eV": {"r²SCAN": 0.32}}], "main_hops": [{"hop": 1, "between_forms": ["F", "E"], "atoms_that_move_A": [["B", 1.6]], "B_at_the_top": {"neighbours_A": {"W": [2.25, 2.38, 2.8], "Si": [2.38, 2.51, 2.62, 2.77]}, "next_atom_beyond_those_A": 2.91, "Voronoi_volume_A3": 15.1, "Bader_charge_e": -0.42}, "top": "A saddle that converged only to 0.21 eV/Å.", "top_over_its_two_ends_eV": {"r²SCAN": [0.08, 0.24]}, "top_over_the_lowest_form_eV": {"r²SCAN": 0.4}}, {"hop": 2, "between_forms": ["D", "F"], "atoms_that_move_A": [["Si", 2.33]], "Si_at_the_top": {"neighbours_A": {"W": [2.36, 2.44, 2.69], "Si": [2.38, 2.75, 2.88], "B": [2.58]}, "next_atom_beyond_those_A": 3.0, "Voronoi_volume_A3": 16.1, "Bader_charge_e": 0.11}, "top_over_its_two_ends_eV": {"r²SCAN": [0.57, 0.38]}, "top_over_the_lowest_form_eV": {"r²SCAN": 0.7}}], "lowest_route_in_any_direction": {"hops_in_a_repeat": 12, "repeat_A": 4.54, "highest_hop": 2, "migration_barrier_eV": {"r²SCAN": 0.7, "PBEsol": 0.69, "RPBE": 0.64}}}], "at_the_boundary": [{"defect": "B in place of Si, with one Si vacancy", "searched": {"PET-MAD": {"starts": 118, "forms": 110, "paths": 544}, "r²SCAN": {"forms": 25, "paths": 17, "further_tops_looked_at": 18}}, "forms": [{"form": "A", "B": {"height_A": 0.0, "neighbours_A": {"Si": [2.0], "W": [2.09, 2.09, 2.22]}, "next_atom_beyond_those_A": 3.06, "Voronoi_volume_A3": 14.8, "from_the_nearest_Si_site_A": 1.61, "Bader_charge_e": -0.99}, "emptiest_Si_site_before_it_was_emptied": {"height_A": 0.0, "neighbours_A": {"Si": [2.58, 2.58, 2.67, 2.67, 3.21, 3.21, 3.24, 3.24], "W": [2.58, 2.58, 2.64, 2.64, 2.64, 2.64]}, "next_atom_beyond_those_A": 4.07, "Voronoi_volume_A3": 13.5}, "nearest_atom_to_that_site_now_A": 1.62, "B_to_that_A": 1.62, "over_the_lowest_form_eV": {"r²SCAN": 0.0}}, {"form": "B", "B": {"height_A": 0.0, "neighbours_A": {"W": [2.35, 2.41, 2.52, 2.53, 2.61, 2.61], "Si": [2.37, 2.37]}, "next_atom_beyond_those_A": 2.92, "Voronoi_volume_A3": 12.7, "from_the_nearest_Si_site_A": 0.25, "Bader_charge_e": -0.77}, "emptiest_Si_site_before_it_was_emptied": {"height_A": 0.0, "neighbours_A": {"Si": [2.58, 2.58, 2.67, 2.67, 3.21, 3.21, 3.24, 3.24], "W": [2.58, 2.58, 2.64, 2.64, 2.64, 2.64]}, "next_atom_beyond_those_A": 4.07, "Voronoi_volume_A3": 13.5}, "nearest_atom_to_that_site_now_A": 2.42, "B_to_that_A": 3.18, "over_the_lowest_form_eV": {"r²SCAN": 0.24}}, {"form": "C", "B": {"height_A": 0.0, "neighbours_A": {"W": [2.19, 2.51, 2.57, 2.57, 2.6, 2.6], "Si": [2.4, 2.41, 2.77]}, "next_atom_beyond_those_A": 3.08, "Voronoi_volume_A3": 12.5, "from_the_nearest_Si_site_A": 0.26, "Bader_charge_e": -0.68}, "emptiest_Si_site_before_it_was_emptied": {"height_A": 0.0, "neighbours_A": {"W": [2.6, 2.6, 2.63, 2.63], "Si": [2.62, 2.62, 2.62, 2.62, 2.67, 2.67, 3.2, 3.2, 3.21, 3.21]}, "next_atom_beyond_those_A": 4.07, "Voronoi_volume_A3": 13.6}, "nearest_atom_to_that_site_now_A": 2.49, "B_to_that_A": 4.92, "over_the_lowest_form_eV": {"r²SCAN": 0.66}}, {"form": "D", "B": {"height_A": 1.9, "neighbours_A": {"Si": [2.35, 2.61, 2.61, 2.62, 2.62], "W": [2.5, 2.5, 2.5, 2.52, 2.78]}, "next_atom_beyond_those_A": 3.16, "Voronoi_volume_A3": 12.6, "from_the_nearest_Si_site_A": 0.18, "Bader_charge_e": -0.56}, "emptiest_Si_site_before_it_was_emptied": {"height_A": 0.0, "neighbours_A": {"Si": [2.58, 2.58, 2.67, 2.67, 3.21, 3.21, 3.24, 3.24], "W": [2.58, 2.58, 2.64, 2.64, 2.64, 2.64]}, "next_atom_beyond_those_A": 4.07, "Voronoi_volume_A3": 13.5}, "nearest_atom_to_that_site_now_A": 2.41, "B_to_that_A": 4.01, "over_the_lowest_form_eV": {"r²SCAN": 0.8}}, {"form": "E", "B": {"height_A": 0.01, "neighbours_A": {"W": [2.33, 2.44, 2.5, 2.55, 2.57, 2.6], "Si": [2.38, 2.38]}, "next_atom_beyond_those_A": 2.87, "Voronoi_volume_A3": 12.6, "from_the_nearest_Si_site_A": 0.25, "Bader_charge_e": -0.74}, "emptiest_Si_site_before_it_was_emptied": {"height_A": 2.03, "neighbours_A": {"Si": [2.59, 2.62, 2.62, 2.63, 2.63, 3.21, 3.21, 3.22, 3.24], "W": [2.61, 2.61, 2.62, 2.62, 2.62]}, "next_atom_beyond_those_A": 4.05, "Voronoi_volume_A3": 13.5}, "nearest_atom_to_that_site_now_A": 2.4, "B_to_that_A": 4.73, "over_the_lowest_form_eV": {"r²SCAN": 0.99}}, {"form": "F", "B": {"height_A": 1.29, "neighbours_A": {"Si": [2.07, 2.08], "W": [2.35, 2.35]}, "next_atom_beyond_those_A": 2.76, "Voronoi_volume_A3": 15.2, "from_the_nearest_Si_site_A": 1.47, "Bader_charge_e": -1.0}, "emptiest_Si_site_before_it_was_emptied": {"height_A": 2.03, "neighbours_A": {"Si": [2.59, 2.62, 2.62, 2.63, 2.63, 3.21, 3.21, 3.22, 3.24], "W": [2.61, 2.61, 2.62, 2.62, 2.62]}, "next_atom_beyond_those_A": 4.05, "Voronoi_volume_A3": 13.5}, "nearest_atom_to_that_site_now_A": 1.51, "B_to_that_A": 1.51, "over_the_lowest_form_eV": {"r²SCAN": 1.26}}, {"form": "G", "B": {"height_A": 1.81, "neighbours_A": {"Si": [2.35, 2.49, 2.49, 2.7, 2.7], "W": [2.45, 2.45, 2.6, 2.6, 2.8]}, "next_atom_beyond_those_A": 3.22, "Voronoi_volume_A3": 12.7, "from_the_nearest_Si_site_A": 0.22, "Bader_charge_e": -0.58}, "emptiest_Si_site_before_it_was_emptied": {"height_A": 0.0, "neighbours_A": {"W": [2.6, 2.6, 2.63, 2.63], "Si": [2.62, 2.62, 2.62, 2.62, 2.67, 2.67, 3.2, 3.2, 3.21, 3.21]}, "next_atom_beyond_those_A": 4.07, "Voronoi_volume_A3": 13.6}, "nearest_atom_to_that_site_now_A": 2.48, "B_to_that_A": 3.09, "over_the_lowest_form_eV": {"r²SCAN": 1.29}}, {"form": "H", "B": {"height_A": 1.88, "neighbours_A": {"W": [2.38, 2.52, 2.54, 2.58, 2.78], "Si": [2.39, 2.55, 2.61, 2.62, 2.67]}, "next_atom_beyond_those_A": 3.13, "Voronoi_volume_A3": 12.6, "from_the_nearest_Si_site_A": 0.17, "Bader_charge_e": -0.54}, "emptiest_Si_site_before_it_was_emptied": {"height_A": 2.03, "neighbours_A": {"Si": [2.58, 2.62, 2.62, 2.63, 2.63, 3.2, 3.21, 3.21, 3.21], "W": [2.61, 2.61, 2.61, 2.62, 2.62]}, "next_atom_beyond_those_A": 4.06, "Voronoi_volume_A3": 13.5}, "nearest_atom_to_that_site_now_A": 2.42, "B_to_that_A": 5.03, "over_the_lowest_form_eV": {"r²SCAN": 1.94}}], "main_hops": [{"hop": 1, "between_forms": ["B", "A"], "atoms_that_move_A": [["B", 1.63]], "B_at_the_top": {"height_A": 0.0, "neighbours_A": {"W": [2.28, 2.31, 2.31], "Si": [2.32, 2.57, 2.57]}, "next_atom_beyond_those_A": 2.86, "Voronoi_volume_A3": 13.2, "Bader_charge_e": -0.64}, "top_over_its_two_ends_eV": {"r²SCAN": [0.11, 0.35]}, "top_over_the_lowest_form_eV": {"r²SCAN": 0.35}}, {"hop": 2, "between_forms": ["one that isn't listed", "E"], "atoms_that_move_A": [["Si", 2.28]], "Si_at_the_top": {"height_A": 1.12, "neighbours_A": {"W": [2.38, 2.38], "Si": [2.41, 2.42]}, "next_atom_beyond_those_A": 2.8, "Voronoi_volume_A3": 16.6, "Bader_charge_e": 0.05}, "top_over_the_lowest_form_eV": {"r²SCAN": 1.55}}, {"hop": 3, "between_forms": ["one that isn't listed", "one that isn't listed"], "atoms_that_move_A": [["Si", 3.06]], "Si_at_the_top": {"height_A": 0.0, "neighbours_A": {"B": [2.09], "Si": [2.32, 2.32], "W": [2.59, 2.59, 2.61]}, "next_atom_beyond_those_A": 3.07, "Voronoi_volume_A3": 15.3, "Bader_charge_e": 0.11}, "top_over_the_lowest_form_eV": {"r²SCAN": 1.62}}, {"hop": 4, "between_forms": ["E", "C"], "atoms_that_move_A": [["Si", 2.33]], "Si_at_the_top": {"height_A": 0.92, "neighbours_A": {"W": [2.38, 2.42], "Si": [2.39, 2.44]}, "next_atom_beyond_those_A": 2.79, "Voronoi_volume_A3": 16.4, "Bader_charge_e": 0.04}, "top_over_its_two_ends_eV": {"r²SCAN": [0.64, 0.96]}, "top_over_the_lowest_form_eV": {"r²SCAN": 1.62}}, {"hop": 5, "between_forms": ["F", "G"], "atoms_that_move_A": [["Si", 2.46], ["B", 1.97]], "B_at_the_top": {"height_A": 0.01, "neighbours_A": {"Si": [2.34, 2.46, 2.5, 2.62, 2.87], "W": [2.41, 2.42, 2.66, 2.67]}, "next_atom_beyond_those_A": 2.97, "Voronoi_volume_A3": 13.1, "Bader_charge_e": -0.56}, "top_over_its_two_ends_eV": {"r²SCAN": [0.96, 0.93]}, "top_over_the_lowest_form_eV": {"r²SCAN": 2.22}}, {"hop": 6, "between_forms": ["D", "H"], "atoms_that_move_A": [["Si", 2.25]], "Si_at_the_top": {"height_A": 0.83, "neighbours_A": {"W": [2.39, 2.39, 2.4, 2.41]}, "next_atom_beyond_those_A": 2.96, "Voronoi_volume_A3": 17.3, "Bader_charge_e": 0.02}, "top_over_its_two_ends_eV": {"r²SCAN": [1.73, 0.59]}, "top_over_the_lowest_form_eV": {"r²SCAN": 2.53}}], "lowest_route_along_[010]": {"hops_in_a_repeat": 9, "repeat_A": {"[010]": 3.21, "[-301]": 0.0}, "highest_hop": 4, "migration_barrier_eV": {"r²SCAN": 1.62, "PBEsol": 1.44, "RPBE": 1.61}}, "lowest_route_along_[-301]": {"hops_in_a_repeat": 15, "repeat_A": {"[010]": 1.61, "[-301]": 6.2}, "highest_hop": 6, "migration_barrier_eV": {"r²SCAN": 2.53, "PBEsol": 2.09, "RPBE": 2.22}}}], "result": {"in the perfect crystal": {"migration_barrier_eV": {"r²SCAN": 0.7, "PBEsol": 0.69, "RPBE": 0.64}}, "along [010]": {"migration_barrier_eV": {"r²SCAN": 1.62, "PBEsol": 1.44, "RPBE": 1.61}}, "along [-301]": {"migration_barrier_eV": {"r²SCAN": 2.53, "PBEsol": 2.09, "RPBE": 2.22}}, "segregation_energy_eV_negative_if_bound": {"r²SCAN": -2.03, "PBEsol": -1.64, "RPBE": -1.74}, "easiest_top_over_the_lowest_state_in_the_perfect_crystal_eV": {"r²SCAN": -0.41, "PBEsol": -0.2, "RPBE": -0.13}, "easiest_direction_less_the_perfect_crystal_eV": {"r²SCAN": 0.92, "PBEsol": 0.75, "RPBE": 0.97}, "agreement": "The methods agree on the sign. In r²SCAN, PBEsol and RPBE the migration barrier is higher along the boundary. They span 0.22 eV, or 23% of the largest.", "with_the_segregation_energy_counted": {"about": "That difference plus the segregation energy is the change in the activation energy of the flux that this defect carries, while it's dilute and in equilibrium with the perfect crystal. A strongly bound one soon fills its sites, and then gains less. Another defect may carry more.", "easiest_direction_less_the_perfect_crystal_eV": {"r²SCAN": -1.11, "PBEsol": -0.89, "RPBE": -0.77}, "agreement": "The methods agree on the sign. In r²SCAN, PBEsol and RPBE that flux has a lower activation energy along the boundary. They span 0.34 eV, or 31% of the largest."}, "log10_rates": {"about": "The common logarithm of (kT/h) exp(−E/kT), per second, with that migration barrier as E. The prefactor is assumed, and entropies and correlation are left out, so it may be off by a few powers of ten. It's for a defect that is already there.", "at_100_C": {"easiest direction": {"r²SCAN": -9.0, "PBEsol": -6.6, "RPBE": -8.9, "spread": 2.4}, "perfect crystal": {"r²SCAN": 3.4, "PBEsol": 3.6, "RPBE": 4.2, "spread": 0.8}}, "at_400_C": {"easiest direction": {"r²SCAN": 1.0, "PBEsol": 2.4, "RPBE": 1.1, "spread": 1.4}, "perfect crystal": {"r²SCAN": 7.9, "PBEsol": 8.0, "RPBE": 8.4, "spread": 0.5}}}}, "structures": {"of": "B in place of Si, with one Si vacancy, at the boundary, relaxed in r²SCAN", "cell_A": [[8.029, -6.1993, 0.0], [8.029, 6.1993, 0.0], [0.0, 0.0, 28.3494]], "boundary_at_z_A": 14.17, "symbols": "W W W W W Si Si Si Si Si Si Si Si Si Si W W W W W W W W W W W W W W W W W W W W W W W W W W W W W W W W W W W W W W W W W W W W W W W W W W W W W W W W W W W W W W W W W Si Si Si Si Si Si Si Si Si Si Si Si Si Si Si Si Si Si Si Si Si Si Si Si Si Si Si Si Si Si Si Si Si Si Si Si Si Si Si Si Si Si Si Si Si Si Si Si Si Si Si Si Si Si Si Si Si Si Si Si Si Si Si Si Si Si Si Si Si Si Si Si Si Si Si Si Si Si Si Si Si Si Si Si Si Si Si Si Si Si Si Si Si Si Si Si Si Si Si Si Si Si Si Si Si Si Si Si Si Si Si Si Si Si Si Si Si Si Si Si Si Si Si Si Si Si Si Si B", "lowest_form_A": [[1.61, 2.52, 0.0], [4.82, 2.52, 0.0], [8.03, 2.52, 0.0], [11.24, 2.52, 0.0], [14.45, 2.52, 0.0], [0.0, 0.5, 0.0], [0.0, 4.56, 0.0], [3.21, 0.5, 0.0], [3.21, 4.56, 0.0], [6.42, 0.5, 0.0], [6.42, 4.56, 0.0], [9.64, 0.5, 0.0], [9.64, 4.56, 0.0], [12.85, 0.5, 0.0], [12.85, 4.56, 0.0], [1.61, 0.03, 2.04], [0.0, 3.75, 4.06], [0.0, 1.25, 6.08], [1.6, 4.96, 8.1], [1.6, 2.48, 10.14], [-0.04, 6.2, 12.12], [-0.04, 3.67, 14.18], [-0.04, 6.2, 16.23], [1.6, 2.48, 18.21], [1.6, 4.96, 20.25], [0.0, 1.26, 22.27], [-0.0, 3.75, 24.3], [1.6, 0.03, 26.31], [4.82, 0.03, 2.04], [3.21, 3.75, 4.06], [3.21, 1.25, 6.08], [4.82, 4.96, 8.1], [4.82, 2.48, 10.14], [3.21, 6.2, 12.11], [3.21, 3.69, 14.18], [3.21, 6.2, 16.24], [4.82, 2.48, 18.21], [4.82, 4.96, 20.25], [3.21, 1.25, 22.27], [3.21, 3.75, 24.3], [4.82, 0.03, 26.31], [8.03, 0.03, 2.04], [6.42, 3.75, 4.06], [6.42, 1.25, 6.08], [8.03, 4.96, 8.1], [8.04, 2.47, 10.12], [6.47, 6.2, 12.12], [6.46, 3.67, 14.18], [6.47, 6.2, 16.24], [8.04, 2.47, 18.23], [8.03, 4.97, 20.25], [6.42, 1.26, 22.27], [6.42, 3.75, 24.3], [8.03, 0.03, 26.31], [11.24, 0.03, 2.04], [9.64, 3.75, 4.06], [9.64, 1.25, 6.08], [11.24, 4.97, 8.1], [11.24, 2.47, 10.12], [9.64, 6.19, 12.16], [9.64, 3.71, 14.18], [9.64, 6.19, 16.19], [11.24, 2.47, 18.23], [11.24, 4.97, 20.24], [9.64, 1.25, 22.27], [9.64, 3.75, 24.29], [11.24, 0.03, 26.31], [14.45, 0.03, 2.04], [12.85, 3.75, 4.06], [12.85, 1.25, 6.08], [14.45, 4.96, 8.1], [14.45, 2.47, 10.12], [12.84, 6.18, 12.16], [12.84, 3.71, 14.18], [12.84, 6.19, 16.19], [14.45, 2.47, 18.23], [14.45, 4.97, 20.25], [12.85, 1.25, 22.27], [12.85, 3.75, 24.29], [14.45, 0.03, 26.31], [1.61, 4.17, 2.03], [0.0, 2.09, 2.03], [1.61, 5.8, 4.06], [1.61, 1.69, 4.07], [1.61, 3.32, 6.08], [0.0, 5.39, 6.1], [1.61, 0.83, 8.11], [-0.0, 2.9, 8.12], [0.0, 4.54, 10.14], [-0.01, 0.41, 10.16], [1.57, 4.2, 12.24], [0.01, 2.06, 12.17], [1.61, 1.7, 14.18], [0.01, 2.06, 16.18], [1.57, 4.2, 16.11], [-0.01, 0.41, 18.19], [0.0, 4.54, 18.21], [-0.0, 2.91, 20.23], [1.61, 0.83, 20.24], [0.0, 5.39, 22.25], [1.61, 3.32, 22.27], [1.61, 1.69, 24.28], [1.6, 5.8, 24.29], [0.0, 2.09, 26.32], [1.61, 4.17, 26.32], [4.82, 4.17, 2.03], [3.21, 2.09, 2.03], [4.82, 5.8, 4.06], [4.82, 1.69, 4.07], [4.82, 3.32, 6.08], [3.21, 5.39, 6.1], [4.82, 0.83, 8.11], [3.21, 2.91, 8.13], [3.21, 4.52, 10.14], [3.21, 0.42, 10.15], [4.85, 4.2, 12.24], [3.21, 2.08, 12.16], [4.82, 1.7, 14.18], [3.21, 2.08, 16.19], [4.85, 4.2, 16.11], [3.21, 0.42, 18.2], [3.21, 4.52, 18.2], [3.21, 2.91, 20.22], [4.82, 0.83, 20.24], [3.21, 5.39, 22.25], [4.82, 3.32, 22.27], [4.82, 1.69, 24.28], [4.82, 5.8, 24.29], [3.21, 2.09, 26.32], [4.82, 4.17, 26.32], [8.03, 4.17, 2.03], [6.42, 2.09, 2.03], [8.03, 5.8, 4.06], [8.03, 1.69, 4.07], [8.03, 3.32, 6.08], [6.42, 5.39, 6.1], [8.03, 0.82, 8.1], [6.43, 2.9, 8.12], [6.42, 4.54, 10.14], [6.43, 0.41, 10.15], [8.03, 4.12, 12.15], [6.41, 2.06, 12.17], [7.98, 5.71, 14.18], [8.04, 1.67, 14.18], [6.41, 2.06, 16.18], [8.03, 4.12, 16.2], [6.43, 0.41, 18.19], [6.42, 4.54, 18.21], [6.43, 2.91, 20.23], [8.03, 0.82, 20.24], [6.42, 5.39, 22.25], [8.03, 3.32, 22.27], [8.03, 1.69, 24.28], [8.03, 5.8, 24.29], [6.42, 2.09, 26.32], [8.03, 4.17, 26.32], [11.24, 4.17, 2.03], [9.64, 2.09, 2.03], [11.24, 5.8, 4.06], [11.24, 1.69, 4.07], [11.24, 3.32, 6.08], [9.63, 5.4, 6.1], [11.24, 0.82, 8.11], [9.64, 2.9, 8.12], [9.64, 4.53, 10.13], [9.62, 0.41, 10.14], [11.24, 4.12, 12.15], [9.62, 2.01, 12.19], [11.24, 5.73, 14.18], [11.24, 1.71, 14.18], [9.62, 2.01, 16.16], [11.24, 4.12, 16.2], [9.62, 0.41, 18.21], [9.64, 4.53, 18.22], [9.64, 2.9, 20.23], [11.24, 0.82, 20.24], [9.63, 5.4, 22.25], [11.24, 3.32, 22.27], [11.24, 1.69, 24.28], [11.24, 5.8, 24.29], [9.64, 2.09, 26.32], [11.24, 4.17, 26.32], [14.45, 4.17, 2.03], [12.85, 2.09, 2.03], [14.45, 5.8, 4.06], [14.45, 1.69, 4.07], [14.45, 3.32, 6.08], [12.85, 5.4, 6.1], [14.45, 0.82, 8.1], [12.84, 2.9, 8.12], [12.84, 4.53, 10.13], [12.86, 0.41, 10.14], [14.45, 4.12, 12.15], [12.86, 2.01, 12.19], [14.5, 5.71, 14.18], [14.44, 1.67, 14.18], [12.86, 2.01, 16.16], [14.45, 4.12, 16.2], [12.86, 0.41, 18.2], [12.84, 4.53, 18.22], [12.84, 2.9, 20.23], [14.45, 0.82, 20.24], [12.85, 5.4, 22.25], [14.45, 3.32, 22.27], [14.45, 1.69, 24.28], [14.45, 5.8, 24.29], [12.85, 2.09, 26.32], [14.45, 4.17, 26.32], [3.22, 5.91, 14.18]], "top_of_the_easiest_route_A": [[1.61, 2.52, 0.0], [4.82, 2.52, 0.0], [8.03, 2.52, 0.0], [11.24, 2.52, 0.0], [14.45, 2.52, 0.0], [0.0, 0.5, 0.0], [0.0, 4.56, 0.0], [3.21, 0.5, 0.0], [3.21, 4.56, 0.0], [6.42, 0.5, 0.0], [6.42, 4.56, 0.0], [9.64, 0.5, 0.0], [9.64, 4.56, 0.0], [12.85, 0.5, 0.0], [12.85, 4.56, 0.0], [1.6, 0.03, 2.05], [-0.01, 3.74, 4.07], [-0.01, 1.25, 6.1], [1.6, 4.95, 8.13], [1.59, 2.47, 10.14], [0.07, 6.12, 12.34], [0.01, 3.67, 14.18], [0.04, 6.18, 16.01], [1.62, 2.47, 18.19], [1.61, 4.96, 20.21], [0.01, 1.25, 22.25], [0.01, 3.75, 24.28], [1.61, 0.03, 26.3], [4.81, 0.03, 2.05], [3.21, 3.74, 4.07], [3.21, 1.25, 6.1], [4.81, 4.96, 8.12], [4.78, 2.47, 10.14], [3.18, 6.18, 12.19], [3.2, 3.74, 14.16], [3.19, 6.18, 16.15], [4.83, 2.47, 18.2], [4.82, 4.96, 20.23], [3.22, 1.25, 22.25], [3.22, 3.75, 24.28], [4.83, 0.03, 26.3], [8.02, 0.03, 2.05], [6.42, 3.74, 4.07], [6.42, 1.25, 6.1], [8.02, 4.96, 8.12], [8.06, 2.46, 10.11], [6.41, 6.21, 12.14], [6.45, 3.83, 14.23], [6.43, 6.2, 16.22], [8.03, 2.45, 18.19], [8.04, 4.96, 20.23], [6.43, 1.25, 22.25], [6.43, 3.75, 24.28], [8.04, 0.03, 26.3], [11.23, 0.03, 2.05], [9.63, 3.74, 4.07], [9.63, 1.25, 6.1], [11.23, 4.96, 8.12], [11.24, 2.46, 10.15], [9.62, 6.18, 12.15], [9.64, 3.73, 14.18], [9.66, 6.18, 16.2], [11.24, 2.46, 18.2], [11.25, 4.96, 20.23], [9.64, 1.25, 22.25], [9.64, 3.75, 24.28], [11.25, 0.03, 26.3], [14.44, 0.03, 2.05], [12.84, 3.74, 4.07], [12.84, 1.25, 6.1], [14.45, 4.97, 8.15], [14.45, 2.48, 10.14], [12.8, 6.11, 12.2], [12.84, 3.66, 14.18], [12.86, 6.14, 16.18], [14.46, 2.48, 18.21], [14.47, 4.96, 20.21], [12.85, 1.25, 22.25], [12.85, 3.75, 24.28], [14.46, 0.03, 26.3], [1.6, 4.17, 2.04], [-0.0, 2.09, 2.04], [1.6, 5.8, 4.07], [1.6, 1.68, 4.08], [1.6, 3.31, 6.09], [-0.0, 5.4, 6.11], [1.6, 0.82, 8.11], [-0.01, 2.9, 8.13], [-0.01, 4.55, 10.15], [-0.02, 0.41, 10.14], [1.61, 4.15, 12.19], [-0.0, 2.04, 12.16], [1.62, 1.68, 14.18], [0.02, 2.04, 16.18], [1.63, 4.13, 16.14], [0.01, 0.42, 18.21], [0.01, 4.53, 18.19], [0.01, 2.9, 20.21], [1.62, 0.82, 20.23], [0.01, 5.4, 22.24], [1.61, 3.32, 22.26], [1.61, 1.69, 24.27], [1.61, 5.8, 24.28], [0.0, 2.09, 26.31], [1.61, 4.18, 26.32], [4.81, 4.17, 2.04], [3.21, 2.09, 2.04], [4.81, 5.8, 4.06], [4.81, 1.68, 4.08], [4.81, 3.31, 6.09], [3.2, 5.39, 6.11], [4.83, 0.81, 8.14], [3.22, 2.88, 8.15], [3.2, 4.53, 10.14], [3.21, 0.4, 10.15], [4.85, 4.18, 12.12], [3.11, 2.04, 12.15], [4.83, 5.77, 14.17], [5.23, 2.05, 13.25], [3.28, 2.03, 16.13], [4.82, 4.12, 16.17], [3.22, 0.42, 18.19], [3.22, 4.53, 18.2], [3.22, 2.9, 20.21], [4.83, 0.82, 20.23], [3.22, 5.4, 22.24], [4.82, 3.32, 22.26], [4.82, 1.69, 24.27], [4.82, 5.8, 24.29], [3.22, 2.09, 26.32], [4.82, 4.18, 26.32], [8.02, 4.17, 2.04], [6.42, 2.09, 2.04], [8.02, 5.8, 4.06], [8.02, 1.68, 4.08], [8.02, 3.31, 6.09], [6.42, 5.39, 6.11], [8.01, 0.81, 8.14], [6.41, 2.89, 8.14], [6.43, 4.48, 10.15], [6.44, 0.49, 10.3], [7.96, 4.07, 12.17], [8.04, 5.76, 14.17], [7.94, 1.81, 14.07], [6.39, 2.04, 16.14], [8.05, 4.14, 16.21], [6.44, 0.4, 18.15], [6.42, 4.53, 18.22], [6.43, 2.9, 20.21], [8.04, 0.82, 20.23], [6.43, 5.39, 22.24], [8.04, 3.31, 22.27], [8.04, 1.69, 24.27], [8.04, 5.8, 24.29], [6.43, 2.09, 26.32], [8.03, 4.18, 26.32], [11.24, 4.17, 2.04], [9.63, 2.09, 2.04], [11.24, 5.8, 4.07], [11.23, 1.68, 4.08], [11.23, 3.31, 6.09], [9.63, 5.39, 6.11], [11.23, 0.82, 8.12], [9.61, 2.88, 8.14], [9.62, 4.53, 10.13], [9.62, 0.4, 10.18], [11.21, 4.1, 12.16], [9.58, 2.04, 12.18], [11.19, 5.73, 14.18], [11.2, 1.66, 14.16], [9.62, 2.03, 16.13], [11.24, 4.11, 16.18], [9.64, 0.41, 18.16], [9.64, 4.53, 18.22], [9.64, 2.9, 20.21], [11.24, 0.82, 20.23], [9.64, 5.39, 22.24], [11.25, 3.31, 22.26], [11.25, 1.69, 24.27], [11.25, 5.8, 24.29], [9.64, 2.09, 26.32], [11.25, 4.18, 26.32], [14.45, 4.17, 2.04], [12.84, 2.09, 2.04], [14.45, 5.8, 4.07], [14.45, 1.69, 4.08], [14.44, 3.32, 6.09], [12.84, 5.4, 6.11], [14.44, 0.82, 8.11], [12.84, 2.9, 8.13], [12.85, 4.54, 10.14], [12.84, 0.41, 10.15], [14.45, 4.11, 12.17], [12.83, 2.04, 12.16], [14.4, 5.72, 14.16], [14.46, 1.66, 14.18], [12.84, 2.03, 16.18], [14.46, 4.1, 16.16], [12.84, 0.41, 18.19], [12.85, 4.54, 18.2], [12.85, 2.9, 20.21], [14.46, 0.82, 20.24], [12.86, 5.4, 22.24], [14.46, 3.32, 22.26], [14.46, 1.69, 24.27], [14.46, 5.8, 24.28], [12.85, 2.09, 26.31], [14.46, 4.18, 26.32], [1.73, 5.47, 14.14]]}, "run_times": ["search for forms and paths on the learned potential PET-MAD (209 atoms): 5,732 s on 16 vCPUs (AMD EPYC).", "r²SCAN relaxations of forms, paths and saddles in the DFT code, 16 runs (209 atoms): 10 to 152 s each on one H100.", "force constants on the learned potential PET-MAD, from which DFT's optimiser starts, 11 runs (209 atoms): 49 to 374 s each on 8 vCPUs (AMD EPYC, Intel Xeon).", "search for forms and paths on the learned potential PET-MAD, 16 runs (80 to 209 atoms): 32 to 3,209 s each on 8 vCPUs (AMD EPYC, Intel Xeon).", "r²SCAN single point, with a search for lower electronic states, in the DFT code, 16 runs (209 to 432 atoms): 30 to 51 s each on one H100.", "PBEsol stresses of the perfect crystal, for its lattice, in the DFT code (3 atoms): 22 s on 16 vCPUs (AMD EPYC).", "PBEsol single point, with a search for lower electronic states, in the DFT code, 6 runs (209 to 432 atoms): 22 to 29 s each on one H100.", "RPBE stresses of the perfect crystal, for its lattice, in the DFT code (3 atoms): 25 s on 16 vCPUs (AMD EPYC).", "RPBE single point, with a search for lower electronic states, in the DFT code, 6 runs (209 to 432 atoms): 22 to 31 s each on one H100.", "r²SCAN single point, with a search for lower electronic states, in the DFT code (210 atoms): 636 s on 16 vCPUs (AMD EPYC).", "PBEsol single point, with a search for lower electronic states, in the DFT code (210 atoms): 320 s on 16 vCPUs (AMD EPYC).", "RPBE single point, with a search for lower electronic states, in the DFT code (210 atoms): 329 s on 16 vCPUs (AMD EPYC).", "r²SCAN relaxations of forms, paths and saddles in the DFT code, 6 runs (80 atoms): 148 to 726 s each on 8 vCPUs (AMD EPYC, Intel Xeon).", "r²SCAN single point, with a search for lower electronic states, in the DFT code, 10 runs (80 to 81 atoms): 151 to 387 s each on 8 vCPUs (AMD EPYC, Intel Xeon).", "PBEsol single point, with a search for lower electronic states, in the DFT code, 5 runs (80 to 81 atoms): 87 to 500 s each on 8 vCPUs (AMD EPYC, Intel Xeon).", "RPBE single point, with a search for lower electronic states, in the DFT code, 5 runs (80 to 81 atoms): 119 to 192 s each on 8 vCPUs (AMD EPYC, Intel Xeon).", "r²SCAN relaxation (80 atoms): 29 s on 8 vCPUs (AMD EPYC).", "r²SCAN relaxation (431 atoms): 13 s on one H100."]}